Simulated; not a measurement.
{"formula": "Y2MnO2Se2", "space_group": "P-4m2", "property": "magnetic ground state among collinear orders", "method": {"name": "r²SCAN", "program": "dft", "known_error": "On insulators without a U in our tests, it told rightly whether a magnet has a net moment or is an antiferromagnet in 124 of 135, missed measured ordered moments by 0.4 μB on average, and gave an order to 9 of 22 that really have none. Its competing phases and elements may have used one too. Put on one zero, their energies agreed within 0.13 meV per atom in nine of ten, but about one magnetic run in fifty ended in another state."}, "notes": ["The moments are spins alone, and a site's is that within a sphere whose radius is about 0.4 of its atom's shortest bond."], "caution": "Some of these results are doubtful; see the notes after them.", "values": {"magnetic_order": "antiferromagnetic", "kind_of_order_is_decided_in_this_method": true, "net_moment_μB_per_formula_unit": 0.0, "site_moments_μB": {"Mn": [4.19, -4.19]}, "list_of_orders": [{"order": "the ground state's order (spins opposed in all of the Mn–Mn pairs at 3.86 Å and all at 9.03 Å)", "energy_meV_per_magnetic_atom": -120}, {"order": "spins opposed in all of the Mn–Mn pairs at 3.86 Å and none at 9.03 Å", "energy_meV_per_magnetic_atom": -120}, {"order": "spins opposed in half of the Mn–Mn pairs at 3.86 Å and none at 9.03 Å", "energy_meV_per_magnetic_atom": -62}, {"order": "spins opposed in half of the Mn–Mn pairs at 3.86 Å and all at 9.03 Å", "energy_meV_per_magnetic_atom": -62}, {"order": "parallel spins", "energy_meV_per_magnetic_atom": 0}]}, "structure": {"cell": {"a": 3.857, "c": 8.95}, "sites": [["Y", "2g", 0, 0.5, 0.3753], ["Mn", "1a", 0, 0, 0], ["O", "1c", 0.5, 0.5, 0.5], ["O", "1d", 0, 0, 0.5], ["Se", "2g", 0, 0.5, 0.8184]], "relaxed_in": "r²SCAN", "starting_structure": "a guess, made by putting other elements into another crystal's structure, and relaxing or resizing it with learned potentials"}, "ground_state": {"method": "r²SCAN", "program": "dft", "energy_above_hull_meV_per_atom": 17}, "notes_on_the_results": {"notes": ["By their coarse meshes of k-points, the list's energies can be several meV off.", "Learned potentials relaxed some other structures of this formula and put them higher, and DFT didn't calculate them, so one may still be lower.", "Spins are opposed in all of the Mn–Mn pairs at 3.86 Å and in none at 5.45 Å. The spins form alternating (111) layers, 2.6 Å apart.", "This is the lowest state found from six collinear starts. The list's distances and energies, per Mn, are from rougher runs with fewer k-points, on the structure relaxed from parallel spins. With the two compared states relaxed and with the full k-points, this state lies 128 meV per Mn below parallel spins. The list leaves out further states, from −0.6 up.", "Without a U, the gap in r²SCAN of a compound with moments on an open d shell can be several times too narrow."]}}